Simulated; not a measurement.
{"material": "Pm-3m YPd₃(111) on P6₃/mmc WS₂(0001)", "family": "metals on semiconductors and insulators", "design": {"substrate": "WS2", "film": "YPd3", "fit": 1}, "method": "One abrupt interface between two stoichiometric slabs in vacuum, at 0 K, with the film strained to the substrate. Indices are on the axes of each space group's standard setting. Each crystal was relaxed beforehand in r²SCAN+rVV10 in VASP. The learned potential PET-MAD ranked its faces and endings, and with D3 chose the arrangement, and but for magnetic metals and some other magnets set the film's thinning and inner displacements and each slab's far face, which DFT holds as they are. r²SCAN+rVV10 in our DFT code (PAW, 480 eV, dipole correction) relaxed up to 6 Å on each side of the interface, and the same atoms of each slab alone, for up to three pairs of endings. The values are those of the pair with the highest work of separation less the cost of its two cuts, which is the potential's less what the bare slabs gain in DFT. Band edges are those of the unstrained bulk crystals in HSE06, plus any spin–orbit shift from r²SCAN in VASP, lined up by the atoms' potentials in each slab's middle, and followed to the interface along any field there.", "check_against_measurements": {"summary": "The barriers were compared with published measurements on 249 pairs, whatever face was measured and with a pair's two barriers related by its measured gap, and were 0.45 eV off for electrons and 0.53 for holes (root mean square), with the largest misses on wide gaps. Their differences between two substrates under one metal beat predicting none, though for electrons only narrowly without the gaps of over 5 eV, but those between two metals on one substrate didn't: they were 0.44 eV off against 0.38, though 70% of those measured at 0.2 eV or more had the right sign. The works were compared with those of 62 pairs, mostly from liquid drops on ceramics or glass and then raised by 28% (the median by which the solid metals' calculated surface energies exceed their liquids' measured surface tensions), and were 0.76 J/m² too high on average, most of all on nitrides, SiC and diamond, and their differences were worse than predicting none (1.04 against 0.54 J/m²). The dipole is unchecked. Where two metals' barriers were calculated to differ by 0.65 eV or more, the measured difference was typically a third of that, so a ranking of metals is the calculation's, and may not hold in real contacts. The 25 electron barriers that were calculated at 0.6 eV or less, with 1.5 eV or more for holes, were 0.5 eV too low on average. About a fifth of the library was added after this comparison: most of its magnets, ordered alloys and semimetals, every crystal of over 24 atoms, and those with Pr, Nd or a noble gas. Eleven electron barriers with those metals, seven of them Cr's, were then 0.77 eV off, or 0.43 without Cr on BN, which was 2.2 eV too low. Three more were stopped unfinished.", "properties": {"electron barrier": {"bar": "missed, with an error in a change of substrate of 0.63 eV, against a bar of 0.40 and 1.31 for predicting no change", "least_change_taken_as_resolved": "0.65 eV"}, "hole barrier": {"bar": "missed, with an error in a change of substrate of 0.80 eV, against a bar of 0.40 and 1.71 for predicting no change", "least_change_taken_as_resolved": "0.8 eV"}}, "failed": {"a barrier's change between two metals on one substrate": "an error of 0.44 eV, against a bar of 0.40 and 0.38 for predicting no change", "work of separation": "an error in a change of 1.04 J/m², against a bar of 0.45 and 0.54 for predicting no change"}}, "known_limit": "Against measurements of liquid metals on crystals with a gap, this method's works of separation did worse than predicting no change. They are those of ideal, clean faces, and can be many times the measured ones, above all on diamond, SiC and nitrides.", "warnings": ["Nothing tests how far the two crystals would react in time, or whether this interface could be grown. Other faces, endings or oxygen contents can give very different values."], "caution": "Some of these results are doubtful; see the notes after them.", "substrate": {"formula": "WS2", "space_group": "P6_3/mmc", "lattice_lengths_A": [3.167, 3.167, 12.419], "face": "(0001)", "cells_in_the_ending": 1, "outer_planes_before_relaxing": "S, W at 1.6 Å", "on_the_relaxed_bare_face": "each element's outermost atom lies at a depth of 0.0 Å for S and 1.6 Å for W", "hse06_gap_eV": 1.5, "r2scan_rvv10_gap_without_spin_orbit_coupling_eV": 1.11, "spin_orbit_coupling_included": true, "bare_ionisation_energy_eV": 5.45, "bare_electron_affinity_eV": 3.95}, "film": {"formula": "YPd3", "space_group": "Pm-3m", "lattice_lengths_A": [4.083, 4.083, 4.083], "face": "(111)", "cells_in_the_ending": 1, "outer_planes_before_relaxing": "YPd₃, YPd₃ at 2.4 Å", "on_the_relaxed_bare_face": "each element's outermost atom lies at a depth of 0.0 Å for Y and 0.3 Å for Pd", "note": "The lattice lengths are the unstrained crystal's, and the bare levels the strained film's.", "bare_work_function_eV": 3.96}, "fit": "1 cell of YPd₃(111) on 3 of WS₂(0001), with [1-10] along [1-100], in 26.1 Å² and 56 atoms; the film is strained by −5.0% and −5.0% in the plane and +4.0% along its normal", "values": {"electron_barrier_eV": 0.53, "hole_barrier_eV": 0.98, "work_of_separation_J_per_m2": 1.12, "shortest_distance_across_A": 2.55, "interface_dipole_eV": -0.52}, "standard_errors": {}, "definitions": {"electron_barrier_eV": "The substrate's conduction edge less the Fermi level.", "hole_barrier_eV": "The Fermi level less the substrate's valence edge.", "work_of_separation_J_per_m2": "The energy to part the interface into two relaxed slabs, with the film still strained.", "shortest_distance_across_A": "The shortest distance between an atom of the substrate and one of the film.", "interface_dipole_eV": "How far joining raises the film's levels against the substrate's, from where a common vacuum level puts them."}, "search": ["the learned potential PET-MAD, with D3's dispersion, relaxed 32 placings, and has a work of separation of 1.56 J/m² for this one", "WS₂ ends, before relaxing and in one cell of its face, in S, W at 1.6 Å", "YPd₃ ends, before relaxing and in one cell of its face, in YPd₃, YPd₃ at 2.4 Å"], "other_endings": [], "bonding": "shortest distance across 2.55 Å (Pd–S, the film's atom first); contacts within 1.17 times their covalent radii and 0.7 Å of both atoms' shortest: Pd–S 11.5 per nm² at 2.55–2.56 Å, Y–S 11.5 per nm² at 2.99–3.00 Å", "structure": {"cell_A": [[0.0, 5.486, 0.0], [-4.751, -2.743, 0.0], [0.0, 0.0, 48.0]], "symbols": "S W S S W S S W S S W S S W S S W S S W S S W S S W S S W S S W S S W S Y Pd Pd Pd Y Pd Pd Pd Y Pd Pd Pd Y Pd Pd Pd Y Pd Pd Pd", "substrate_atoms": 36, "positions_from_the_learned_potential_A": [[-1.58, 0.91, 6.96], [-3.17, 1.83, 8.52], [-1.58, 0.91, 10.08], [-3.17, 1.83, 13.14], [-1.58, 0.91, 14.7], [-3.17, 1.83, 16.26], [-1.58, 0.91, 19.35], [-3.17, 1.83, 20.91], [-1.58, 0.91, 22.47], [-3.16, 0.01, 25.48], [-1.58, 4.57, 27.03], [-3.16, -0.04, 28.62], [-3.17, 3.66, 6.96], [-0.0, 1.83, 8.52], [-3.17, 3.66, 10.08], [-4.75, -0.91, 13.14], [-3.17, -1.83, 14.7], [-4.75, -0.91, 16.26], [-3.17, -1.83, 19.35], [-4.75, -0.91, 20.91], [-3.17, -1.83, 22.47], [-4.74, 2.74, 25.48], [-3.16, 1.83, 27.05], [-0.03, 0.02, 28.62], [-4.75, 0.91, 6.96], [-1.58, 4.57, 8.52], [-4.75, 0.91, 10.08], [-1.58, 4.57, 13.14], [-0.0, 3.66, 14.7], [-1.58, 4.57, 16.26], [-0.0, 3.66, 19.35], [-1.58, 4.57, 20.91], [-0.0, 3.66, 22.47], [-1.58, 2.74, 25.48], [-4.74, -0.91, 27.03], [-1.54, 2.77, 28.62], [-1.58, -0.91, 41.04], [-3.95, -2.28, 40.67], [-3.95, 0.46, 40.67], [-1.58, 1.83, 40.67], [-3.16, 1.83, 38.27], [-0.79, 3.22, 38.35], [-0.79, 0.45, 38.35], [-3.15, -0.91, 38.35], [-4.75, -0.91, 35.9], [-2.37, 0.46, 35.9], [-2.37, 3.2, 35.9], [-4.75, 1.83, 35.9], [-1.58, 4.57, 33.51], [-3.94, 3.19, 33.45], [-3.95, 0.48, 33.45], [-1.59, 1.82, 33.45], [-3.16, 1.83, 30.83], [-0.79, 3.18, 31.1], [-0.76, 0.47, 31.11], [-3.18, -0.89, 31.1]], "relaxed_positions_A": [[-1.58, 0.91, 6.96], [-3.17, 1.83, 8.52], [-1.58, 0.91, 10.08], [-3.17, 1.83, 13.14], [-1.58, 0.91, 14.7], [-3.17, 1.83, 16.26], [-1.58, 0.91, 19.35], [-3.17, 1.83, 20.91], [-1.58, 0.91, 22.47], [-3.16, 0.02, 25.55], [-1.58, 4.57, 27.09], [-3.16, -0.06, 28.69], [-3.17, 3.66, 6.96], [-0.0, 1.83, 8.52], [-3.17, 3.66, 10.08], [-4.75, -0.91, 13.14], [-3.17, -1.83, 14.7], [-4.75, -0.91, 16.26], [-3.17, -1.83, 19.35], [-4.75, -0.91, 20.91], [-3.17, -1.83, 22.47], [-4.73, 2.74, 25.54], [-3.17, 1.83, 27.14], [-0.05, 0.03, 28.7], [-4.75, 0.91, 6.96], [-1.58, 4.57, 8.52], [-4.75, 0.91, 10.08], [-1.58, 4.57, 13.14], [0.0, 3.66, 14.7], [-1.58, 4.57, 16.26], [0.0, 3.66, 19.35], [-1.58, 4.57, 20.91], [0.0, 3.66, 22.47], [-1.6, 2.74, 25.54], [-4.75, -0.91, 27.09], [-1.53, 2.78, 28.7], [-1.57, -0.91, 41.11], [-3.95, -2.28, 40.73], [-3.94, 0.46, 40.73], [-1.57, 1.83, 40.73], [-3.16, 1.83, 38.34], [-0.79, 3.21, 38.42], [-0.79, 0.45, 38.42], [-3.14, -0.91, 38.42], [-4.74, -0.91, 35.96], [-2.36, 0.46, 35.96], [-2.36, 3.2, 35.96], [-4.74, 1.83, 35.96], [-1.57, 4.57, 33.56], [-3.94, 3.2, 33.49], [-3.95, 0.46, 33.5], [-1.58, 1.82, 33.5], [-3.16, 1.82, 31.02], [-0.8, 3.17, 31.12], [-0.74, 0.45, 31.11], [-3.16, -0.89, 31.12]], "largest_force_eV_per_A": 0.022}, "notes_on_the_results": {"warnings": ["The joined cell has rearranged, moving an atom of S in WS₂ by 1.9 Å, and another search could end elsewhere.", "Alone, the slab of WS₂ has rearranged, moving an atom of S by 1.8 Å, much as in the joined cell. Its bare levels are that slab's, and the work is measured against it."]}, "run_times": ["structure search with the learned potential PET-MAD and D3 (56 atoms): 99 s on 16 vCPUs (AMD EPYC).", "r²SCAN+rVV10 potentials and edges of a bulk crystal in our DFT code (6 atoms): 7 s on 16 vCPUs (AMD EPYC).", "HSE06 band edges of a bulk crystal in our DFT code (6 atoms): 10 s on 16 vCPUs (AMD EPYC).", "r²SCAN+rVV10 relaxation of a slab in our DFT code, 3 runs (20 to 56 atoms): 34 to 319 s each on 16 vCPUs (AMD EPYC, Intel Xeon).", "r²SCAN+rVV10 single point of a slab in our DFT code, 3 runs (20 to 56 atoms): 40 to 230 s each on 16 vCPUs (AMD EPYC, Intel Xeon)."]}